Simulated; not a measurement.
{"formula": "AgRhF4", "space_group": "P2_1/c", "property": "infrared spectrum", "method": {"name": "r²SCAN, from the harmonic vibrations at Γ and the Born charges", "program": "dft", "known_error": "In our tests of r²SCAN on 200 measured infrared and Raman lines of 41 crystals, half of the frequencies were within 1.6% and nine in ten within 7%, soft ones worst, but no intensity was compared with a measurement."}, "notes": ["By symmetry, the optical modes are 6Ag + 6Bg, seen in Raman spectra alone; and 11Au + 10Bu, seen in infrared spectra alone.", "Only a few kinds of bond are examined in naming a mode's motion, so it may also stretch others.", "The lines are at their harmonic, transverse frequencies. Stability away from Γ wasn't calculated. Intensities are areas, averaged over directions and for a mole of the formula as it's written. A relative one has the largest as 100, and is null where symmetry forbids the line. Brackets give the direction of the field that is absorbed. Only the main shares of the kinetic energy are given.", "The remaining notes are on the crystal's structure and ground state.", "r²SCAN puts Cu's and Ag's filled d levels too high, so such a compound's gap is typically 1 to 2 eV too narrow, and can close."], "structure": {"cell": {"a": 6.086, "b": 4.974, "c": 5.222, "beta": 95.63}, "sites": [["Ag", "2a", 0, 0, 0], ["Rh", "2d", 0.5, 0, 0.5], ["F", "4e", 0.1963, 0.1244, 0.4009], ["F", "4e", 0.3928, 0.6674, 0.3118]], "relaxed_in": "r²SCAN", "starting_structure": "a guess, made by putting other elements into another crystal's structure, and relaxing or resizing it with learned potentials"}, "values": {"infrared_active_lines": 21, "strongest_line_cm-1": 527, "its_intensity_km_per_mol": 414, "total_intensity_km_per_mol": 1254, "highest_polar_longitudinal_frequency_cm-1": 591, "lines": [{"frequency_cm-1": 26, "symmetry": "Au (∥ b)", "relative_intensity": 1, "raman_active": false, "kinetic_energy": "Ag 88%"}, {"frequency_cm-1": 37, "symmetry": "Bu (⊥ b)", "relative_intensity": 3, "raman_active": false, "kinetic_energy": "Ag 83%"}, {"frequency_cm-1": 72, "symmetry": "Bu (⊥ b)", "relative_intensity": 3, "raman_active": false, "kinetic_energy": "Ag 61%, Rh 21%, F 18%"}, {"frequency_cm-1": 73, "symmetry": "Au (∥ b)", "relative_intensity": 0, "raman_active": false, "kinetic_energy": "Ag 83%"}, {"frequency_cm-1": 108, "symmetry": "Ag", "relative_intensity": null, "raman_active": true, "kinetic_energy": "F 100%"}, {"frequency_cm-1": 113, "symmetry": "Au (∥ b)", "relative_intensity": 1, "raman_active": false, "kinetic_energy": "Ag 60%, Rh 21%, F 19%"}, {"frequency_cm-1": 143, "symmetry": "Ag", "relative_intensity": null, "raman_active": true, "kinetic_energy": "F 100%"}, {"frequency_cm-1": 146, "symmetry": "Bu (⊥ b)", "relative_intensity": 4, "raman_active": false, "kinetic_energy": "Ag 56%, F 29%, Rh 15%"}, {"frequency_cm-1": 153, "symmetry": "Au (∥ b)", "relative_intensity": 0, "raman_active": false, "kinetic_energy": "Rh 42%, F 39%, Ag 19%"}, {"frequency_cm-1": 157, "symmetry": "Bg", "relative_intensity": null, "raman_active": true, "kinetic_energy": "F 100%"}, {"frequency_cm-1": 184, "symmetry": "Bg", "relative_intensity": null, "raman_active": true, "kinetic_energy": "F 100%"}, {"frequency_cm-1": 199, "symmetry": "Bu (⊥ b)", "relative_intensity": 1, "raman_active": false, "kinetic_energy": "F 67%, Rh 18%"}, {"frequency_cm-1": 210, "symmetry": "Ag", "relative_intensity": null, "raman_active": true, "kinetic_energy": "F 100%"}, {"frequency_cm-1": 223, "symmetry": "Au (∥ b)", "relative_intensity": 2, "raman_active": false, "kinetic_energy": "F 49%, Rh 47%"}, {"frequency_cm-1": 226, "symmetry": "Bu (⊥ b)", "relative_intensity": 3, "raman_active": false, "kinetic_energy": "F 85%"}, {"frequency_cm-1": 236, "symmetry": "Au (∥ b)", "relative_intensity": 0, "raman_active": false, "kinetic_energy": "F 95%"}, {"frequency_cm-1": 250, "symmetry": "Bu (⊥ b)", "relative_intensity": 4, "raman_active": false, "kinetic_energy": "Rh 60%, F 36%"}, {"frequency_cm-1": 266, "symmetry": "Au (∥ b)", "relative_intensity": 3, "raman_active": false, "kinetic_energy": "Rh 55%, F 43%"}, {"frequency_cm-1": 272, "symmetry": "Bg", "relative_intensity": null, "raman_active": true, "kinetic_energy": "F 100%"}, {"frequency_cm-1": 300, "symmetry": "Bu (⊥ b)", "relative_intensity": 10, "raman_active": false, "kinetic_energy": "F 83%"}, {"frequency_cm-1": 318, "symmetry": "Ag", "relative_intensity": null, "raman_active": true, "kinetic_energy": "F 100%"}, {"frequency_cm-1": 329, "symmetry": "Au (∥ b)", "relative_intensity": 3, "raman_active": false, "kinetic_energy": "F 86%"}, {"frequency_cm-1": 347, "symmetry": "Bg", "relative_intensity": null, "raman_active": true, "kinetic_energy": "F 100%"}, {"frequency_cm-1": 432, "symmetry": "Au (∥ b)", "relative_intensity": 0, "raman_active": false, "kinetic_energy": "F 78%, Rh 22%", "motion": "stretches Rh–F"}, {"frequency_cm-1": 445, "symmetry": "Bu (⊥ b)", "relative_intensity": 3, "raman_active": false, "kinetic_energy": "F 76%, Rh 24%", "motion": "stretches Rh–F"}, {"frequency_cm-1": 494, "symmetry": "Bg", "relative_intensity": null, "raman_active": true, "kinetic_energy": "F 100%", "motion": "stretches Rh–F"}, {"frequency_cm-1": 511, "symmetry": "Au (∥ b)", "relative_intensity": 6, "raman_active": false, "kinetic_energy": "F 72%, Rh 28%", "motion": "stretches Rh–F"}, {"frequency_cm-1": 515, "symmetry": "Ag", "relative_intensity": null, "raman_active": true, "kinetic_energy": "F 100%", "motion": "stretches Rh–F"}, {"frequency_cm-1": 524, "symmetry": "Au (∥ b)", "relative_intensity": 76, "raman_active": false, "kinetic_energy": "F 80%, Rh 20%", "motion": "stretches Rh–F"}, {"frequency_cm-1": 527, "symmetry": "Bu (⊥ b)", "relative_intensity": 100, "raman_active": false, "kinetic_energy": "F 77%, Rh 23%", "motion": "stretches Rh–F"}, {"frequency_cm-1": 533, "symmetry": "Bg", "relative_intensity": null, "raman_active": true, "kinetic_energy": "F 100%", "motion": "stretches Rh–F"}, {"frequency_cm-1": 539, "symmetry": "Bu (⊥ b)", "relative_intensity": 77, "raman_active": false, "kinetic_energy": "F 68%, Rh 32%", "motion": "stretches Rh–F"}, {"frequency_cm-1": 541, "symmetry": "Ag", "relative_intensity": null, "raman_active": true, "kinetic_energy": "F 100%", "motion": "stretches Rh–F"}]}, "ground_state": {"method": "r²SCAN", "program": "dft", "energy_above_hull_meV_per_atom": 4, "magnetic_order": "none"}, "notes_on_the_results": {"notes": ["The Born charges, as means over directions and each element's atoms, are 1.39 for Ag, 2.72 for Rh and −1.03 for F. A line's dipole needn't follow from the mean Born charges, since their principal values run from 1.10 to 1.74 for Ag and from −2.07 to −0.34 for F."]}, "run_times": {"this_property": ["r²SCAN DFPT Γ-point phonons, permittivity and Born charges with their ground state (12 atoms, 150 k-points, further k-points of its own for the field's response): 1.8 min on 16 vCPUs (Intel Xeon).", "r²SCAN DFPT Γ-point phonons with their ground state (12 atoms, 560 k-points): 2.2 min on 16 vCPUs (Intel Xeon).", "Together these used 65 vCPU-minutes."]}}